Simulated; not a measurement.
{"formula": "ScVSn", "space_group": "P4/nmm", "property": "altermagnetism and spin splitting", "method": {"name": "r²SCAN", "program": "dft", "known_error": "Its classing of a given order agreed with a second analysis for all 137 antiferromagnets in our tests, so it is as sure as the calculated order and structure."}, "notes": ["In the calculated order, spins are opposed in all of the V–V pairs at 2.87 Å and in none at 4.05 Å. The real crystal's pattern can be another.", "The values leave out spin–orbit coupling.", "The remaining notes are on the crystal's structure and ground state.", "r²SCAN can give a metal moments that are too large, or that the real one lacks, and can choose the wrong order.", "r²SCAN's large moments on V made several metals' volumes over 5% too large in our tests."], "structure": {"origin_choice": 2, "cell": {"a": 4.052, "c": 7.516}, "sites": [["Sc", "2c", 0.25, 0.25, 0.3403], ["V", "2a", 0.75, 0.25, 0], ["Sn", "2c", 0.25, 0.25, 0.7402]], "relaxed_in": "r²SCAN", "starting_structure": "a guess, made by putting other elements into a known structure and scaling its cell"}, "values": {"is_altermagnet": false, "largest_spin_moment_within_a_sphere_μB": 1.95}, "ground_state": {"method": "r²SCAN", "program": "dft", "energy_above_hull_meV_per_atom": 58, "magnetic_order": "antiferromagnetic"}, "notes_on_the_results": {"notes": ["It isn't an altermagnet, since an inversion takes one spin's atoms to the other's, which makes the two spins' bands the same at every k-point. None of the orders that were searched is one."]}}